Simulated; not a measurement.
{"series": "Thermal ALD from PtF6 and SiH4", "what_changes": "the film or its face", "about": "These values are gathered from the members' own records, and the series may have further members that aren't given here. A pair of members is compared in the methods that have both. The methods disagree on it if two put it in opposite orders, each by more than any stated margin, and it's otherwise too close to tell if one is within that margin. Signs are counted likewise. A percentage is null where the mean size is within the margin. Agreement between methods doesn't show that they're right.", "quantities": [{"quantity": "the lowest temperature at which the film grows, limited or not, in K", "methods_and_checks": ["Our own mean-field simulations of thermal ALD on one face of the film, every 25 °C from 50 to 650 °C, with rate constants from plane-wave DFT: rev-vdW-DF2's structures and vibrations, and each functional's single points. Doses are 10 Pa of the precursor for 2 s and 100 Pa of each co-reactant for 10 s. optB88-vdW is close kin to rev-vdW-DF2, and RPBE has no dispersion, which can give a molecule a false barrier to landing. The model has only the film's own surface and buries free carbon only where a quantity says so, so it can miss the decomposition that ends a real window. It assumes that by-products never return, so that an uphill cycle can run, that a dose of Si or B limits itself, and that just one layer of a compound film can react in a cycle, and mixes freely. It also assumes that H and a co-reactant's own species don't crowd the precursor's, though in DFT's layers they do. Many windows rest on that, so a note gives rev-vdW-DF2's value with shared crowding where it differs. Each cycle has its own list of steps, whose choice can change a carbon-bearing precursor's growth hundreds of times, and decide whether there is any. A full layer can jam, since a step's products need their whole size in it, which can give a false lack of growth. Growth can be very sensitive to those sizes: making one residue 7% smaller cut one cycle's a hundredfold, and giving fragments that differ only in H their own sizes, in place of one, moved some onsets by over 200 K, in several functionals alike. Growth counts as the film's where it's near its composition, the precursor doesn't go on depositing with its residues, and no one foreign solid stays favoured, with over one atom a nm² of its foreign elements on the face, through all the doses (in unlimited growth, the precursor's) of the last cycle, or of most of the last ones where they swing. One usually is after some dose, so a real film may be impure. Growth doesn't count as self-limited where a longer dose of the precursor, or of a co-reactant with Al or Zn, was found to raise the deposit steeply, to several layers. All four functionals put every checked deposition from a halide, a carbonyl or RuO4 too far uphill, by about half of its enthalpy's mean size, so a lack of growth, or etching, may be false even where they agree. This model missed our pass mark against published processes (70% of each outcome right, and temperatures within 50 K, better than guessing their median and 75% in order). So did an earlier version, whose cases guided its changes. It ran at its own doses, on flat faces, and is fitted to no case, but wasn't built blind to any. Growth counted, self-limited or not, at any temperature that the paper tried, unless one foreign solid stayed favoured. The figures are rev-vdW-DF2's. Its new cases are too few for a pass. Of 6 processes that grew the metal, it grew it in 3, but all of those are just old cases with one more dose. In 6 that grew an oxide or a nitride, it grew no metal, but nothing else either. For 7 precursors, its temperatures of decomposition were a mean 219 K from the published ones (42% of the absolute temperature; +162 K with its sign), or 120 K (23%; +40 K) if their carbon can become graphite, against 85 K for guessing their median. Many of the published ones are only upper bounds, and one is disputed. On the old cases, which are no test of the changes, it grew the metal in 19 of the 24 that did (RPBE in 4, and rev-vdW-DF2 in 2 if every adsorbate crowds every other), and wrongly in 3 of the 11 that didn't. It was off by 78 K (16%; +58 K) in 18 lowest reported temperatures of growth, against 47 K for guessing, and by 267 K (50%; +255 K) in 8 of decomposition, or 126 K (24%; +37 K) with graphite, against 86 K. Temperatures outside 50 to 650 °C count as those ends, and without graphite 9 of the 15 precursors didn't decompose below 650 °C. Most of the processes that grew the metal burn the ligands of Ru, Rh or Ir, and none confirms the model's growth from a chloride, or of a silicide or an aluminide. The model also missed our pass mark on published processes for Co, Cu, Ni, Pt, W and four nitrides, with no silicide or aluminide among them. They were listed beforehand, but the model was then changed after runs on closely related cycles, and a few weren't calculated. In rev-vdW-DF2 it grew the metal in 13 of 15 that did (7 if every adsorbate crowds every other, and 4 in RPBE), though two of those were only a Cu precursor's own decomposition. The count stayed at 13 until more of nitrogen's steps were added, which made it 14, but that came after these results had been seen, so the gain is no test. It grew the metal in just 2 of 12 more that had been set aside as poorer tests. It grew a conducting nitride in 2 of 10 that did, and only from 450 °C. Of 28 that gave an oxide, another nitride or nothing, it wrongly grew the conductor in 11 (4 with that crowding), and nothing in 14. With O₂ or O₃ as the only co-reactant, all 12 processes of Co, Cu, Ni and W really gave oxides, but it gave the metal in 7. It was off by a mean 122 K (23% of the absolute temperature; +89 K with its sign) in 11 lowest reported temperatures of growth, most of all on the nitrides, against 79 K for guessing their median. In 11 temperatures of decomposition, many only bounds and none on Cu or Ni, it was off by 264 K (51%; +264 K), or 135 K (26%; +84 K) with graphite, against 66 K. Those figures count as 650 °C the 2 that didn't grow below that, and the 7 that didn't decompose (1 with graphite)."], "members": [{"member": "Pt(111)", "note": "None up to 923 K in RPBE. With shared crowding, none. The cycles already deposit from 348 K in rev-vdW-DF2 (solid PtSi) and 323 K in r²SCAN+rVV10 (solid Si), and only the favouring of that solid keeps this from counting. How much of it would form wasn't calculated. At 325 °C rev-vdW-DF2 favours solid Si after SiH4, by 1.85 eV an atom. The model keeps such atoms on top, for another dose to remove, so a real film may be less pure, or that solid. PtF4 or PtF5 leaves as fast as its vapour pressure in the model allows at 50 to 100 °C in rev-vdW-DF2; 175 and 225 to 250 °C in r²SCAN+rVV10; 125 to 175 °C in optB88-vdW. That rate is an upper bound, and the pressure can be several powers of ten off, so any etching, onset or end of growth there is unsure. At 50 °C in rev-vdW-DF2, where no growth is given, Pt starts to deposit within 200 more cycles, though perhaps not as the pure film. A functional was run so long at one temperature at most, so growth may start late at others too. At 200 °C in r²SCAN+rVV10 the cycles don't settle, but swing, and their mean is given. Such swings need the model's uniform layer, and may not be real. Up to 400 °C the film is etched as PtF4 in only some functionals (150 and 200 to 400 °C in RPBE), so that may be their error. At 150 °C that gas's vapour pressure is about 1e-1 Pa in rev-vdW-DF2, 1e-7 Pa in r²SCAN+rVV10, 1e-4 Pa in optB88-vdW and 1e12 Pa in RPBE. Near or below the simulated amounts of Si*, DFT's layers rebuild the face or react, so their saturation is unsure, and a real face may go on reacting.", "rev-vdW-DF2": 373.0, "r²SCAN+rVV10": 498.0, "optB88-vdW": 423.0}, {"member": "PtSi(011)", "note": "With shared crowding, none. At 475 °C in RPBE the deposit's ratio of Si to Pt is over an eighth off 1, so some or all of it is another silicide or the metal, though it counts as PtSi. PtF4 or PtF5 leaves as fast as its vapour pressure in the model allows at 50 to 75 °C in rev-vdW-DF2; 150 to 225 °C in r²SCAN+rVV10; 100 to 150 °C in optB88-vdW. That rate is an upper bound, and the pressure can be several powers of ten off, so any etching, onset or end of growth there is unsure. In rev-vdW-DF2 at 175 to 400 °C a dose converts or removes nearly all of the main solid in the one layer within reach, so with a deeper reach it might go on. Near or below the simulated amounts of Pt*, F* and Si*, DFT's layers rebuild the face or react, so their saturation is unsure, and a real face may go on reacting.", "rev-vdW-DF2": 448.0, "r²SCAN+rVV10": 473.0, "optB88-vdW": 473.0, "RPBE": 748.0}], "agreement": {"margin": 25.0, "all methods but RPBE": {"on_each_member's_sign": {"agree": 2, "disagree": 0}, "on_each_pair's_order": {"agree": 0, "disagree": 0, "too_close_to_tell": 1}}, "all methods": {"on_each_member's_sign": {"agree": 2, "disagree": 0}, "on_each_pair's_order": {"agree": 0, "disagree": 0, "too_close_to_tell": 1}}, "r²SCAN+rVV10 against rev-vdW-DF2": {"on_each_member's_sign": {"agree": 2, "disagree": 0}, "on_each_pair's_order": {"agree": 0, "disagree": 0, "too_close_to_tell": 1}, "mean_difference": 75.0, "mean_absolute_difference_as_percent_of_the_mean_size": 18.3, "mean_absolute_difference_in_changes_between_members_as_percent_of_their_mean_size": 133.3}, "optB88-vdW against rev-vdW-DF2": {"on_each_member's_sign": {"agree": 2, "disagree": 0}, "on_each_pair's_order": {"agree": 1, "disagree": 0}, "mean_difference": 37.5, "mean_absolute_difference_as_percent_of_the_mean_size": 9.1, "mean_absolute_difference_in_changes_between_members_as_percent_of_their_mean_size": 33.3}}}, {"quantity": "the width of the film's window of self-limited growth up to 400 °C, in K (25 for each temperature in it)", "methods_and_checks": ["Our own mean-field simulations of thermal ALD on one face of the film, every 25 °C from 50 to 650 °C, with rate constants from plane-wave DFT: rev-vdW-DF2's structures and vibrations, and each functional's single points. Doses are 10 Pa of the precursor for 2 s and 100 Pa of each co-reactant for 10 s. optB88-vdW is close kin to rev-vdW-DF2, and RPBE has no dispersion, which can give a molecule a false barrier to landing. The model has only the film's own surface and buries free carbon only where a quantity says so, so it can miss the decomposition that ends a real window. It assumes that by-products never return, so that an uphill cycle can run, that a dose of Si or B limits itself, and that just one layer of a compound film can react in a cycle, and mixes freely. It also assumes that H and a co-reactant's own species don't crowd the precursor's, though in DFT's layers they do. Many windows rest on that, so a note gives rev-vdW-DF2's value with shared crowding where it differs. Each cycle has its own list of steps, whose choice can change a carbon-bearing precursor's growth hundreds of times, and decide whether there is any. A full layer can jam, since a step's products need their whole size in it, which can give a false lack of growth. Growth can be very sensitive to those sizes: making one residue 7% smaller cut one cycle's a hundredfold, and giving fragments that differ only in H their own sizes, in place of one, moved some onsets by over 200 K, in several functionals alike. Growth counts as the film's where it's near its composition, the precursor doesn't go on depositing with its residues, and no one foreign solid stays favoured, with over one atom a nm² of its foreign elements on the face, through all the doses (in unlimited growth, the precursor's) of the last cycle, or of most of the last ones where they swing. One usually is after some dose, so a real film may be impure. Growth doesn't count as self-limited where a longer dose of the precursor, or of a co-reactant with Al or Zn, was found to raise the deposit steeply, to several layers. All four functionals put every checked deposition from a halide, a carbonyl or RuO4 too far uphill, by about half of its enthalpy's mean size, so a lack of growth, or etching, may be false even where they agree. This model missed our pass mark against published processes (70% of each outcome right, and temperatures within 50 K, better than guessing their median and 75% in order). So did an earlier version, whose cases guided its changes. It ran at its own doses, on flat faces, and is fitted to no case, but wasn't built blind to any. Growth counted, self-limited or not, at any temperature that the paper tried, unless one foreign solid stayed favoured. The figures are rev-vdW-DF2's. Its new cases are too few for a pass. Of 6 processes that grew the metal, it grew it in 3, but all of those are just old cases with one more dose. In 6 that grew an oxide or a nitride, it grew no metal, but nothing else either. For 7 precursors, its temperatures of decomposition were a mean 219 K from the published ones (42% of the absolute temperature; +162 K with its sign), or 120 K (23%; +40 K) if their carbon can become graphite, against 85 K for guessing their median. Many of the published ones are only upper bounds, and one is disputed. On the old cases, which are no test of the changes, it grew the metal in 19 of the 24 that did (RPBE in 4, and rev-vdW-DF2 in 2 if every adsorbate crowds every other), and wrongly in 3 of the 11 that didn't. It was off by 78 K (16%; +58 K) in 18 lowest reported temperatures of growth, against 47 K for guessing, and by 267 K (50%; +255 K) in 8 of decomposition, or 126 K (24%; +37 K) with graphite, against 86 K. Temperatures outside 50 to 650 °C count as those ends, and without graphite 9 of the 15 precursors didn't decompose below 650 °C. Most of the processes that grew the metal burn the ligands of Ru, Rh or Ir, and none confirms the model's growth from a chloride, or of a silicide or an aluminide. The model also missed our pass mark on published processes for Co, Cu, Ni, Pt, W and four nitrides, with no silicide or aluminide among them. They were listed beforehand, but the model was then changed after runs on closely related cycles, and a few weren't calculated. In rev-vdW-DF2 it grew the metal in 13 of 15 that did (7 if every adsorbate crowds every other, and 4 in RPBE), though two of those were only a Cu precursor's own decomposition. The count stayed at 13 until more of nitrogen's steps were added, which made it 14, but that came after these results had been seen, so the gain is no test. It grew the metal in just 2 of 12 more that had been set aside as poorer tests. It grew a conducting nitride in 2 of 10 that did, and only from 450 °C. Of 28 that gave an oxide, another nitride or nothing, it wrongly grew the conductor in 11 (4 with that crowding), and nothing in 14. With O₂ or O₃ as the only co-reactant, all 12 processes of Co, Cu, Ni and W really gave oxides, but it gave the metal in 7. It was off by a mean 122 K (23% of the absolute temperature; +89 K with its sign) in 11 lowest reported temperatures of growth, most of all on the nitrides, against 79 K for guessing their median. In 11 temperatures of decomposition, many only bounds and none on Cu or Ni, it was off by 264 K (51%; +264 K), or 135 K (26%; +84 K) with graphite, against 66 K. Those figures count as 650 °C the 2 that didn't grow below that, and the 7 that didn't decompose (1 with graphite)."], "members": [{"member": "Pt(111)", "note": "With shared crowding, 0 K. At 325 °C rev-vdW-DF2 favours solid Si after SiH4, by 1.85 eV an atom. The model keeps such atoms on top, for another dose to remove, so a real film may be less pure, or that solid. PtF4 or PtF5 leaves as fast as its vapour pressure in the model allows at 50 to 100 °C in rev-vdW-DF2; 175 and 225 to 250 °C in r²SCAN+rVV10; 125 to 175 °C in optB88-vdW. That rate is an upper bound, and the pressure can be several powers of ten off, so any etching, onset or end of growth there is unsure. At 50 °C in rev-vdW-DF2, where no growth is given, Pt starts to deposit within 200 more cycles, though perhaps not as the pure film. A functional was run so long at one temperature at most, so growth may start late at others too. At 200 °C in r²SCAN+rVV10 the cycles don't settle, but swing, and their mean is given. Such swings need the model's uniform layer, and may not be real. Up to 400 °C the film is etched as PtF4 in only some functionals (150 and 200 to 400 °C in RPBE), so that may be their error. At 150 °C that gas's vapour pressure is about 1e-1 Pa in rev-vdW-DF2, 1e-7 Pa in r²SCAN+rVV10, 1e-4 Pa in optB88-vdW and 1e12 Pa in RPBE. Near or below the simulated amounts of Si*, DFT's layers rebuild the face or react, so their saturation is unsure, and a real face may go on reacting.", "rev-vdW-DF2": 200.0, "r²SCAN+rVV10": 200.0, "optB88-vdW": 275.0, "RPBE": 0.0}, {"member": "PtSi(011)", "note": "With shared crowding, 0 K. At 475 °C in RPBE the deposit's ratio of Si to Pt is over an eighth off 1, so some or all of it is another silicide or the metal, though it counts as PtSi. PtF4 or PtF5 leaves as fast as its vapour pressure in the model allows at 50 to 75 °C in rev-vdW-DF2; 150 to 225 °C in r²SCAN+rVV10; 100 to 150 °C in optB88-vdW. That rate is an upper bound, and the pressure can be several powers of ten off, so any etching, onset or end of growth there is unsure. In rev-vdW-DF2 at 175 to 400 °C a dose converts or removes nearly all of the main solid in the one layer within reach, so with a deeper reach it might go on. Near or below the simulated amounts of Pt*, F* and Si*, DFT's layers rebuild the face or react, so their saturation is unsure, and a real face may go on reacting.", "rev-vdW-DF2": 250.0, "r²SCAN+rVV10": 225.0, "optB88-vdW": 225.0, "RPBE": 0.0}], "agreement": {"margin": 25.0, "all methods but RPBE": {"on_each_member's_sign": {"agree": 2, "disagree": 0}, "on_each_pair's_order": {"agree": 0, "disagree": 1}}, "all methods": {"on_each_member's_sign": {"agree": 0, "disagree": 0, "too_close_to_tell": 2}, "on_each_pair's_order": {"agree": 0, "disagree": 1}}, "r²SCAN+rVV10 against rev-vdW-DF2": {"on_each_member's_sign": {"agree": 2, "disagree": 0}, "on_each_pair's_order": {"agree": 0, "disagree": 0, "too_close_to_tell": 1}, "mean_difference": -12.5, "mean_absolute_difference_as_percent_of_the_mean_size": 5.6, "mean_absolute_difference_in_changes_between_members_as_percent_of_their_mean_size": 50.0}, "optB88-vdW against rev-vdW-DF2": {"on_each_member's_sign": {"agree": 2, "disagree": 0}, "on_each_pair's_order": {"agree": 0, "disagree": 1}, "mean_difference": 25.0, "mean_absolute_difference_as_percent_of_the_mean_size": 22.2, "mean_absolute_difference_in_changes_between_members_as_percent_of_their_mean_size": 200.0}, "RPBE against rev-vdW-DF2": {"on_each_member's_sign": {"agree": 0, "disagree": 0, "too_close_to_tell": 2}, "on_each_pair's_order": {"agree": 0, "disagree": 0, "too_close_to_tell": 1}, "mean_difference": -225.0, "mean_absolute_difference_as_percent_of_the_mean_size": 100.0, "mean_absolute_difference_in_changes_between_members_as_percent_of_their_mean_size": 100.0}}}]}